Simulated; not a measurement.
{"property": "ideal tensile strength", "host": "CoAl", "host_structure": "B2", "load": "tension along [1 1 1]", "hydrostatic_pressure_GPa": 8, "series": ["The ideal strength of B2 CoAl in tension along [1 1 1], by pressure"], "definition": "The crystal is stretched along [1 1 1], which is z, with its atoms and the other five stresses relaxed. The x axis is along [1 -1 0]. The pressure, which is negative in tension, is applied first and kept. Strains are from that state, and stresses are beyond it. The ideal strength is the first peak of the true stress against the engineering strain, along a path that keeps the cell's periodicity and the symmetry that the load leaves. It is an upper bound for a crystal with no defects, and real ones usually fail far below it.", "method": "r²SCAN, PBEsol and RPBE each relaxed the crystal and followed its own path, in VASP 6.6.1 (a patched build), in a cell of 2 atoms with 6,750 k-points and Methfessel–Paxton smearing of 0.2 eV. All values are from plane waves to 600 eV and the PAW datasets Co_sv_GW and Al. Stresses were corrected for the basis's Pulay stress. An optimiser of ours relaxed whatever the load's symmetry leaves free, until what was left should change the stress by about 1% or 0.02 GPa, though a point, even the peak, can be some 6% high where the crystal is about to give way. The highest point was then nudged, within that symmetry, and relaxed again more tightly. A fall of under 2% or 0.12 GPa isn't counted as a peak. The peak is the highest calculated point, so its strain can be off by half a step, and its stress can be about 2% low. The runs had no spin. r²SCAN's path was tested near its highest stress, and further back if it was unstable there. The test took the phonons by finite displacements (Phonopy), at the 16 wavevectors of a supercell of 32 atoms with 200 k-points, and long waves in every direction from the elastic constants under that stress. It misses instabilities at other wavevectors, and any that has healed by that strain. Wavevectors are in the conventional cell's reciprocal vectors. There is no spin–orbit coupling, zero-point motion or temperature.", "known_errors": "Values of this sort haven't been checked against measurements. In a sample of cases, a finer k-mesh with less smearing moved most peaks by under 1%, but several metals' by up to 7%. Where a curve pauses, the mesh can also decide whether that pause counts as the first peak, and so change the value severalfold. Single points in a second code, our DFT code, on the same structures gave most peak stresses within 2%, and all over 1 GPa within 6%. A metal's first slope is less certain than its peak. ", "doubts": ["Some of these results are doubtful; see the notes after them."], "peak_stress_GPa": {"r2SCAN": 39.0, "PBEsol": 34.9, "RPBE": 31.3}, "agreement": "The methods span 7.7 GPa, or 22% of their mean size.", "strain_at_the_peak_percent": {"r2SCAN": 27.5, "PBEsol": 25.0, "RPBE": 25.0}, "how_the_path_ends": {"r2SCAN, PBEsol and RPBE": "The stress passes through a smooth peak."}, "earlier_instability": "In r²SCAN no tested phonon or long wave is clearly unstable at a strain of 20.0%, where the stress is 97% of its highest.", "unstrained_crystal": {"space_group": "Pm-3m (221)", "conventional_cell_to_which_the_indices_refer": {"r2SCAN": {"a_ang": 2.785}, "PBEsol": {"a_ang": 2.788}, "RPBE": {"a_ang": 2.832}}, "structure_r2SCAN": {"cell_ang": [[1.969, 1.137, 1.608], [-1.969, 1.137, 1.608], [0.0, -2.274, 1.608]], "atoms_ang": ["Co 0.000 0.000 0.000", "Al 0.000 0.000 2.412"]}}, "path_r2SCAN": {"columns": ["strain_percent", "stress_GPa", "enthalpy_meV_per_atom", "volume_change_percent", "strain_along_x_percent", "strain_along_y_percent", "the_Co–Al_bond_that_stretches_most_ang"], "rows": ["0.0 | 0.0 | 0.0 | 0.0 | 0.0 | 0.0 | 2.412", "1.0 | 4.2 | 1.3 | 0.6 | -0.2 | -0.2 | 2.436", "2.5 | 9.79 | 8.3 | 1.5 | -0.5 | -0.5 | 2.472", "5.0 | 17.7 | 31.2 | 3.1 | -0.9 | -0.9 | 2.533", "7.5 | 23.9 | 65.4 | 4.5 | -1.4 | -1.4 | 2.593", "10.0 | 28.6 | 108.2 | 5.9 | -1.9 | -1.9 | 2.653", "12.5 | 32.2 | 157.3 | 7.3 | -2.4 | -2.4 | 2.714", "15.0 | 34.8 | 210.8 | 8.6 | -2.8 | -2.8 | 2.774", "17.5 | 36.6 | 267.3 | 9.9 | -3.3 | -3.3 | 2.834", "20.0 | 37.9 | 325.7 | 11.1 | -3.8 | -3.8 | 2.895", "22.5 | 38.6 | 385.0 | 12.3 | -4.3 | -4.3 | 2.955", "25.0 | 38.9 | 444.5 | 13.4 | -4.7 | -4.7 | 3.015", "27.5 | 39.0 | 503.7 | 14.6 | -5.2 | -5.2 | 3.075", "30.0 | 38.7 | 562.1 | 15.6 | -5.7 | -5.7 | 3.136", "32.5 | 38.0 | 619.2 | 16.6 | -6.2 | -6.2 | 3.196"]}, "tests_of_stability_r2SCAN": {"columns": ["strain_percent", "lowest_phonon", "stiffness_of_the_softest_long_wave_GPa"], "rows": ["20.0 | 2.49 THz at q = (0, 0.5, 0.5) | 25.5"]}, "path_PBEsol_strain_percent_and_stress_GPa": "0.0 0.0; 1.0 3.92; 2.5 9.16; 5.0 16.3; 7.5 22.0; 10.0 26.3; 12.5 29.5; 15.0 31.7; 17.5 33.1; 20.0 34.0; 22.5 34.6; 25.0 34.9; 27.5 34.8; 30.0 34.3; 32.5 33.6", "path_RPBE_strain_percent_and_stress_GPa": "0.0 0.0; 1.0 3.53; 2.5 8.26; 5.0 14.7; 7.5 19.8; 10.0 23.6; 12.5 26.5; 15.0 28.4; 17.5 29.7; 20.0 30.5; 22.5 31.0; 25.0 31.3; 27.5 31.2; 30.0 30.8; 32.5 30.2", "at_the_highest_stress_r2SCAN": {"space_group": "R-3m (166)", "stresses_xx_yy_zz_yz_xz_xy_GPa_tension_positive": [-0.01, -0.01, 39.0, 0.0, 0.0, 0.0], "bonds_in_the_cell_with_their_lengths_unstrained_and_here_ang": ["2 Co–Al: 2.41 to 3.08", "3 Co–Co: 2.79 to 2.97", "3 Al–Al: 2.79 to 2.97", "6 Co–Al: 2.41 to 2.39"], "structure": {"cell_ang": [[1.867, 1.078, 2.05], [-1.867, 1.078, 2.05], [0.0, -2.156, 2.05]], "atoms_ang": ["Co 0.000 0.000 0.000", "Al 0.000 0.000 3.075"]}}, "notes_on_the_results": {"doubts": ["At the highest stress, r²SCAN has a state with moments of up to 0.69 μB that is 12.9 meV an atom lower. On the same structure its stress is about 36.4 GPa, against 39.0 without spin.", "That order isn't included."]}, "run_times": ["r²SCAN relaxation of the crystal, in VASP, 2 runs (2 atoms): 83 to 185 s each on 16 vCPUs (AMD EPYC, Intel Xeon).", "r²SCAN relaxations along the path, in VASP (2 atoms): 648 s on 16 vCPUs (AMD EPYC).", "r²SCAN single point at the peak, and a trial of moments, in VASP (2 atoms): 134 s on 16 vCPUs (Intel Xeon).", "r²SCAN phonons and stiffness of the unstrained crystal, in VASP (32 atoms): 1,684 s on 32 vCPUs (AMD EPYC).", "r²SCAN phonons and stiffness of the strained crystal, in VASP (32 atoms): 3,932 s on 32 vCPUs (AMD EPYC).", "PBEsol relaxation of the crystal, in VASP (2 atoms): 28 s on 16 vCPUs (AMD EPYC).", "PBEsol relaxations along the path, in VASP (2 atoms): 394 s on 16 vCPUs (AMD EPYC).", "RPBE relaxation of the crystal, in VASP (2 atoms): 23 s on 16 vCPUs (AMD EPYC).", "RPBE relaxations along the path, in VASP (2 atoms): 306 s on 16 vCPUs (AMD EPYC)."]}